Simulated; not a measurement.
{"formula": "Zr5Mn4Al", "space_group": "Pmmm", "property": "magnetic ground state among collinear orders", "method": {"name": "r²SCAN", "program": "dft", "known_error": "On metals of V to Ni other than oxides and halides in our tests, it told rightly whether a magnet has a net moment or is an antiferromagnet in 82 of 96, made strong magnets' net moments 14% too large on average, and gave moments to 13 of 22 that have no magnetic order. Its competing phases and elements may have used any of our builds. Put on one zero, their energies agreed within 0.13 meV per atom in nine of ten, but about one magnetic run in fifty ended in another state."}, "notes": ["The moments are spins alone, and a site's is that within a sphere whose radius is about 0.4 of its atom's shortest bond.", "A label such as Mn1 counts that element's sites, in the structure's order.", "Plain r²SCAN's moments in the antiferromagnetic metals that we tested were about right where the measured ones are large, but 1 to 2 μB too high where those are about 2 μB or less. Plain r²SCAN also gives moments, small or large, to many metals that have no magnetic order.", "r²SCAN's large moments on Mn made several metals' volumes over 5% too large in our tests."], "caution": "Some of these results are doubtful; see the notes after them.", "structure": {"cell": {"a": 3.072, "b": 4.06, "c": 15.172}, "sites": [["Zr", "1a", 0, 0, 0], ["Zr", "2q", 0, 0, 0.1989], ["Zr", "2q", 0, 0, 0.3991], ["Mn", "2t", 0.5, 0.5, 0.1003], ["Mn", "2t", 0.5, 0.5, 0.2959], ["Al", "1h", 0.5, 0.5, 0.5]], "relaxed_in": "r²SCAN", "starting_structure": "a guess, made by putting other elements into a known structure and scaling its cell"}, "values": {"magnetic_order": "antiferromagnetic", "kind_of_order_is_decided_in_this_method": true, "net_moment_μB_per_formula_unit": 0.0, "site_moments_μB": {"Mn1": [3.62, -3.62], "Mn2": [3.71, -3.71]}, "list_of_orders": [{"order": "the ground state's order (spins opposed in none of the Mn1–Mn2 pairs at 2.97 Å, none of the Mn1–Mn1 pairs at 3.04 Å, all at 4.06 Å, none of the Mn2–Mn2 pairs at 6.14 Å and all at 6.19 Å)", "energy_meV_per_magnetic_atom": -39}, {"order": "spins opposed in none of the Mn1–Mn2 pairs at 2.97 Å, none of the Mn1–Mn1 pairs at 3.04 Å, all at 4.06 Å, none of the Mn2–Mn2 pairs at 6.14 Å and none at 6.19 Å", "energy_meV_per_magnetic_atom": -32}, {"order": "parallel spins on Mn1 and Mn2 with Zr1 and Zr2 opposed", "energy_meV_per_magnetic_atom": 0}, {"order": "spins opposed in all of the Mn1–Mn2 pairs at 2.97 Å, all of the Mn1–Mn1 pairs at 3.04 Å, none at 4.06 Å, none of the Mn2–Mn2 pairs at 6.14 Å and all at 6.19 Å", "energy_meV_per_magnetic_atom": 51}]}, "ground_state": {"method": "r²SCAN", "program": "dft", "energy_above_hull_meV_per_atom": 120}, "notes_on_the_results": {"notes": ["By their coarse meshes of k-points, the list's energies can be several meV off.", "The crystal's relaxation began in space group P4/mmm with 10 atoms in the primitive cell, and didn't keep that symmetry.", "Another structure of this formula, one built by analogy in space group P4/m, lies 22 meV per atom below the crystal.", "Spins are parallel out to 3.07 Å, and opposed in all of the Mn1–Mn1 pairs at 4.06 Å and in all of the Mn2–Mn2 pairs at 4.06 Å.", "This is the lowest state found from 51 collinear starts. The list's distances and energies, per Mn, are from rougher runs with fewer k-points, on one structure close to the final one. With the two compared states relaxed and with the full k-points, this state lies 25 meV per Mn below the state whose large Mn spins are parallel. The list leaves out further states, from +2.5 up.", "Parallel spins gain 42 meV per Mn by a distortion that changes the crystal's symmetry, to which an opposed order led, and the comparison allows for that."]}}